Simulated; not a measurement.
{"subject": "a clean grain boundary", "material": "MoP (WC type)", "boundary": "(10-14) twin boundary", "method": "Plane-wave PAW DFT in our DFT code, at 0 K, without vibrations or spin–orbit coupling. The cell is a periodic bicrystal of 124 atoms, with two equivalent boundaries about 12 Å apart. r²SCAN relaxed its atoms (to 0.01 eV/Å, from a shaken start in place of the program's test for saddles) and its third vector, with the other two held at r²SCAN's bulk lattice. The boundary's energy is the bicrystal's excess over the perfect crystal, on the same k-points in the plane. The work of separation is the energy to part one boundary into two faces in the same repeat, so it has no plastic work and no larger reconstruction. The faces are as the cut leaves them, and may keep part of the boundary. r²SCAN relaxed the faces on a coarser mesh, and their energy is on the bicrystal's. The values in PBEsol and RPBE are single points on r²SCAN's structures, scaled evenly to each method's own bulk volume. The bicrystal's mesh has 48 k-points, a Gaussian smearing of 0.15 eV is extrapolated to none, and the smooth cutoff's middle is 450 eV in r²SCAN, 450 eV in PBEsol and 450 eV in RPBE. The search for lower electronic states was on for these energies.", "search": "Potentials only proposed the structures. 2,125 trials, many with annealing, varied the grains' slide and the boundary's number of atoms, in repeats of up to 2 coincidence cells, at the crystal's own composition. Most ran on the learned potential NEP89, and the learned potential PET-MAD ranked the best. The first two searches, which were independent, ended on the same energy. r²SCAN relaxed 6 candidates, and this is the lowest that ended soundly, or the simplest within 0.003 J/m² plus 0.7% of it. The cut is the weakest that the potential found among 115 flat and wavy ones, with the two weakest compared in r²SCAN.", "lab_check": "Our energies of conducting compounds' boundaries have no lab check, as we found no usable measurement.", "our_tests": "These are of samples from all our crystals. Of 62 boundaries searched again, about three times as long and from other seeds, 4 fell by 3 to 5% in energy and no other by over 1%. In 30, grains 1.7 times as thick changed the energy by 1.3% on average (at most 6.5%), and the excess volume by 0.03 Å (10% of its mean). Relaxing 13 again, with no symmetry and the program's own tolerances and test for saddles, left 12 within 0.5%, while one grain of the other transformed. On six, VASP's r²SCAN was within 3% of our DFT code's in the work of separation, and in the energy within 4%, or 0.003 J/m² for a twin of 0.02.", "doubts": ["Its work of separation is an upper bound, as a larger repeat or a further search may find a weaker cut.", "Some of these results are doubtful; see the notes after them."], "geometry": {"relation": "The upper grain is the lower one turned by 180° about the boundary's normal.", "disorientation_deg": 67, "lower_grain's_directions": {"x": "[1-210]", "y": "[20-2-1]"}, "r²SCAN_lattice_constants_A": [3.235, 3.235, 3.181], "in_series": ["twins by 180° on planes through [1-210], at 32° (twice the plane's angle to (0001))", "twins by 180° about the boundary's normal"]}, "boundary_energy_J_m2": {"r²SCAN": 1.657, "PBEsol": 1.655, "RPBE": 1.46}, "work_of_separation_J_m2": {"r²SCAN": 3.43, "PBEsol": 3.91, "RPBE": 2.83}, "agreement": "The methods agree on the sign of the boundary's energy, and span 12% of r²SCAN's value. The methods agree on the sign of the work of separation, and span 31% of r²SCAN's value.", "r²SCAN_plain_faces": {"about": "r²SCAN relaxed the perfect crystal's slab, 14 Å thick or more and in its smallest repeat, at the flat cut on this plane that the potential found weakest. Where the grains' planes differ, it's the mean of their two slabs. They weren't rebuilt, and here lie well above the faces that the boundary's own cut leaves. The work to those faces is the work of that cleaving less the boundary's energy.", "work_of_cleaving_the_perfect_crystal_J_m2": 5.6, "work_of_separation_to_those_faces_J_m2": 3.94}, "r²SCAN_form": {"about": "A bond joins unlike atoms within 3.07 Å, so any between like atoms go uncounted. An atom is disturbed if its nearest shells, of twelve or more atoms, lie, as a root mean square, over a tenth of the shortest bond from their places in either grain. A hole's radius is the distance from its middle to the nearest nucleus. Counts are for one boundary.", "excess_volume_A3_per_A2": 0.35, "repeat_in_coincidence_cells": 2, "repeat's_area_A2": 75.4, "the_boundary's_plane_is": "no mirror or glide plane", "disturbed_atoms_per_nm2": 39.8, "net_bonds_missing_per_nm2": 13.3, "bonds_cut_in_separation_per_nm2": 18.6, "shortest_distances_A": {"bicrystal": {"Mo–Mo": 2.77, "Mo–P": 2.37, "P–P": 2.66}, "bulk": {"Mo–Mo": 3.18, "Mo–P": 2.45, "P–P": 3.18}}, "roomiest_hole's_radius_A": {"bicrystal": 2.26, "bulk": 2.03}}, "r²SCAN_sites": {"about": "The 12 most disturbed of the boundary's unlike sites, and then the bulk's.", "columns": ["element", "height_over_the_boundary_A", "in_each_repeat", "bonds", "shortest_bond_A", "mean_bond_A", "voronoi_volume_A3", "bader_charge_e"], "rows": [["Mo", 0.44, 1, 4, 2.54, 2.54, 16.9, 0.62], ["Mo", 0.49, 1, 5, 2.39, 2.41, 15.0, 0.73], ["Mo", 0.55, 1, 6, 2.43, 2.46, 14.4, 0.81], ["Mo", -1.03, 1, 6, 2.4, 2.47, 14.1, 0.83], ["Mo", -1.03, 1, 6, 2.38, 2.47, 14.2, 0.83], ["P", 0.15, 1, 4, 2.37, 2.41, 15.5, -0.61], ["P", 0.18, 1, 4, 2.37, 2.4, 15.6, -0.61], ["P", 1.64, 1, 4, 2.37, 2.46, 17.4, -0.59], ["P", 0.6, 2, 7, 2.47, 2.57, 15.4, -0.94], ["P", -0.64, 2, 6, 2.38, 2.46, 14.7, -0.86], ["Mo", -1.78, 2, 5, 2.38, 2.49, 15.5, 0.71], ["P", -1.39, 1, 4, 2.42, 2.45, 16.8, -0.6], ["Mo", "bulk", null, 6, 2.45, 2.45, 14.4, 0.81], ["P", "bulk", null, 6, 2.45, 2.45, 14.4, -0.81]]}, "r²SCAN_other_forms": [{"repeat_in_coincidence_cells": 1, "boundary_energy_J_m2": 1.83, "excess_volume_A3_per_A2": 0.47}, {"repeat_in_coincidence_cells": 1, "boundary_energy_J_m2": 1.844, "excess_volume_A3_per_A2": 0.45}], "r²SCAN_structure": {"about": "The relaxed bicrystal, in Cartesian Å. One boundary lies at z = 12.21, and the other at about 0.", "cell": [[6.47, 0.0, 0.0], [3.235, 11.65, 0.0], [0.0, 0.0, 24.416]], "atoms": ["P 3.24 5.41 0.15", "P 6.47 5.43 0.18", "Mo 6.47 10.37 0.44", "Mo 3.24 1.73 0.49", "Mo 6.47 1.73 0.55", "P 4.85 8.42 0.60", "P 8.09 8.42 0.60", "Mo 1.62 4.23 1.43", "Mo 4.85 4.23 1.43", "P 3.24 11.04 1.64", "Mo 3.24 7.01 2.05", "Mo 6.47 7.01 2.07", "P 4.82 2.00 2.31", "P 1.65 2.00 2.31", "Mo 4.86 9.63 2.79", "Mo 8.08 9.63 2.79", "P 6.47 4.78 3.12", "P 3.24 4.79 3.13", "Mo 3.24 0.65 3.56", "Mo 6.47 0.71 3.61", "P 8.10 7.44 3.83", "P 4.84 7.44 3.83", "Mo 4.85 3.38 4.37", "Mo 1.62 3.38 4.37", "P 6.47 10.10 4.55", "P 3.24 10.09 4.62", "Mo 3.24 6.13 5.14", "Mo 6.47 6.13 5.14", "P 1.65 1.14 5.35", "P 4.82 1.14 5.35", "Mo 8.08 8.79 5.92", "Mo 4.86 8.79 5.92", "P 6.47 3.87 6.11", "P 3.24 3.86 6.12", "Mo 6.47 11.46 6.64", "Mo 3.24 11.48 6.65", "P 4.85 6.57 6.94", "P 8.09 6.57 6.94", "Mo 1.61 2.51 7.37", "Mo 4.86 2.51 7.37", "P 6.47 9.25 7.73", "P 3.24 9.26 7.74", "Mo 3.24 5.18 8.17", "Mo 6.47 5.19 8.18", "P 4.85 0.30 8.45", "P 1.62 0.30 8.45", "Mo 4.85 7.93 9.04", "Mo 8.09 7.93 9.04", "P 3.24 2.90 9.12", "P 6.47 2.93 9.13", "Mo 6.47 10.63 9.73", "Mo 3.24 10.67 9.75", "P 1.62 5.65 9.94", "P 4.85 5.65 9.94", "Mo 4.84 1.72 10.43", "Mo 1.63 1.72 10.43", "P 3.24 8.43 10.81", "P 6.47 8.40 10.81", "Mo 3.24 4.14 11.18", "Mo 6.47 4.15 11.18", "P 4.86 11.27 11.57", "P 8.08 11.27 11.57", "P 6.47 6.24 12.36", "P 3.24 6.22 12.39", "Mo 3.24 1.28 12.65", "Mo 6.47 9.92 12.70", "Mo 3.24 9.92 12.76", "P 4.86 3.23 12.81", "P 1.61 3.23 12.81", "Mo 8.09 7.42 13.64", "Mo 4.86 7.42 13.64", "P 6.47 0.61 13.84", "Mo 6.47 4.64 14.26", "Mo 3.24 4.64 14.28", "P 4.89 9.65 14.52", "P 8.05 9.65 14.52", "Mo 4.85 2.02 15.00", "Mo 1.62 2.02 15.00", "P 3.24 6.87 15.33", "P 6.47 6.86 15.33", "Mo 6.47 11.00 15.77", "Mo 3.24 10.94 15.82", "P 1.61 4.21 16.04", "P 4.86 4.21 16.04", "Mo 4.86 8.27 16.58", "Mo 8.08 8.27 16.58", "P 3.24 1.55 16.76", "P 6.47 1.56 16.83", "Mo 6.47 5.52 17.35", "Mo 3.24 5.52 17.35", "P 8.06 10.51 17.56", "P 4.88 10.51 17.56", "Mo 1.63 2.86 18.13", "Mo 4.84 2.86 18.13", "P 3.24 7.78 18.32", "P 6.47 7.79 18.32", "Mo 3.24 0.19 18.85", "Mo 6.47 0.17 18.86", "P 4.85 5.08 19.15", "P 1.62 5.08 19.15", "Mo 8.09 9.14 19.58", "Mo 4.85 9.14 19.58", "P 3.24 2.40 19.94", "P 6.47 2.39 19.94", "Mo 6.47 6.47 20.38", "Mo 3.24 6.46 20.38", "P 4.85 11.35 20.66", "P 8.09 11.35 20.66", "Mo 4.85 3.72 21.24", "Mo 1.62 3.72 21.24", "P 6.47 8.75 21.33", "P 3.24 8.72 21.34", "Mo 3.24 1.02 21.94", "Mo 6.47 0.98 21.96", "P 8.08 6.00 22.15", "P 4.86 6.00 22.15", "Mo 4.87 9.93 22.64", "Mo 8.07 9.93 22.64", "P 6.47 3.22 23.02", "P 3.24 3.25 23.02", "Mo 6.47 7.51 23.38", "Mo 3.24 7.50 23.39", "P 4.84 0.38 23.78", "P 1.63 0.38 23.78"]}, "notes_on_the_results": {"doubts": ["Few or none of the search's random starts led straight to this form, so a lower one may well exist.", "In r²SCAN and RPBE the cleaved cell is spin-polarised."]}, "run_times": ["search for the boundary's low forms, on the learned potential NEP89 (in LAMMPS) and the learned potential PET-MAD, 2 runs: 847 to 882 s each on 16 vCPUs (AMD EPYC, Intel Xeon).", "r²SCAN relaxation of the bulk, in our DFT code (2 atoms): 25 s on 16 vCPUs (AMD EPYC).", "r²SCAN relaxation of one form of the boundary, with single points of it and of the perfect crystal, in our DFT code, 6 runs (60 to 124 atoms): 337 to 1,054 s each on 16 vCPUs (AMD EPYC 9755, Intel Xeon, Intel Xeon 6975P-C).", "r²SCAN single points of the bicrystal and the perfect crystal, in our DFT code (124 atoms): 1,055 s on 32 vCPUs (AMD EPYC 9755).", "search for the weakest cut, on the learned potential PET-MAD (124 atoms): 134 s on 16 vCPUs (AMD EPYC).", "r²SCAN relaxation and single point of the cleaved cell, in our DFT code, 2 runs (124 atoms): 5,638 to 8,199 s each on 32 vCPUs (Intel Xeon).", "PBEsol relaxation of the bulk, in our DFT code (2 atoms): 21 s on 16 vCPUs (AMD EPYC).", "PBEsol single points of the bicrystal and the perfect crystal, in our DFT code (124 atoms): 32 s on one H100.", "PBEsol single point of the cleaved cell, in our DFT code (124 atoms): 37 s on one H100.", "RPBE relaxation of the bulk, in our DFT code (2 atoms): 25 s on 16 vCPUs (AMD EPYC).", "RPBE single points of the bicrystal and the perfect crystal, in our DFT code (124 atoms): 31 s on one H100.", "RPBE single point of the cleaved cell, in our DFT code (124 atoms): 42 s on one H100.", "r²SCAN single points of the bicrystal and the perfect crystal, in our DFT code, 2 runs (60 to 64 atoms): 39 to 43 s each on one H100.", "search for the perfect crystal's weakest flat cut, on the learned potential PET-MAD (38 atoms): 21 s on 8 vCPUs (AMD EPYC).", "r²SCAN relaxation and single point of the cleaved cell, in our DFT code (38 atoms): 42 s on one H100."]}